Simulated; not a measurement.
{"film": "amorphous Ga₂O₃", "defect": "one F in place of an O", "series": "F atoms in place of O in amorphous Ga₂O₃, from site to site", "method": "Plane-wave PAW DFT in our DFT code, at the one k-point (¼, ¼, ¼) and at the film's own fixed lattice. r²SCAN found the structures, with the middle of a smooth cutoff at 330 eV in the searches and then at 540 eV. HSE06, DD-PBE0 and HISS are single points at those structures, at 510 eV. DD-PBE0 has 1/ε∞ = 0.307 of exact exchange, by the film's calculated ε∞, and HISS is a double range-separated hybrid. An even number of electrons was relaxed without spin, and then tested for a lower magnetic state in r²SCAN, but not in the hybrids. \"HSE06, relaxed\" is no single point, but has each structure converged again in HSE06. At each charge DFT relaxed starting structures about the site. Where a first round of those gave a form of the wanted sort, with an even number of electrons, a learned potential proposed more. The lowest form of that sort was taken, which needn't be the lowest in the cell. Where hops were searched, it then settled, step by step, into any lower minimum that it reaches with its charge kept, either over less than 0.2 eV or, if that minimum is no hop away, by a way no higher than its lowest hop. The film wasn't annealed about it. At +1 it's the ion F⁻ at the chosen O's site, or within 2.5 Å of it. At −1, r²SCAN searched for a form that traps two further electrons on metals, of which one lies within 4.2 Å of that site or of the ion. Where there is none, or the level (+1/−1) lies over the conduction edge, it's a shallow donor as far as this search shows, and any such trap is at most metastable. Its starts had the ion at or beside its site, so that form and level are for an ion that has had no time to diffuse away. Parting into a neutral vacancy and a distant ion is often lower, and is estimated apart, where both were calculated. That adds the vacancy's formation energy to that of the added ion that is its cell's lowest in r²SCAN, with no interaction or barrier. Charge 0 wasn't searched, since all three traps of one electron that we tested gave it to the band in a larger cell. A hop moves the defect by over 1.5 Å, or changes which anions are bonded to each other. It keeps its charge all the way, and in r²SCAN has a barrier back of at least 0.15 eV. Ways on which the charge leaves for a band weren't aimed at, and don't count. A move of under 2.5 Å counts only if the ion both loses a metal and gains one. Changing places with an O was hardly searched. A hop may only cross the void that it's in, and leaving that can take several times as much, so the lowest doesn't show how mobile it is. Its hops were aimed at places between the film's atoms. Most leave its own site vacant, though an O may move in. Those by way of a second vacancy, which may be far lower, weren't searched. A hop's barrier is r²SCAN's highest saddle over the start, with no zero-point energy or correction for images. Where it has several, those within 0.1 eV of that one were tested too, and some lower ones, as where its prefactor is large. Its rate adds the waiting time over any of them that lengthens the wait by a quarter or more in some method. An untested one may still be the slowest. A rate is along that one way, and counts no time in any minimum but the start. A hop's end may fall further. A single hop may be undone, so these aren't the activation energies of diffusion. Climbing-image nudged elastic bands (NEBs) ran towards the likeliest neighbouring minima. A saddle was sought at each hump, and any that converged was relaxed down both sides, until saddles, or NEBs with no hump, joined the two ends, or a few rounds had run. The lowest hops found are given, with each sort of end in turn. Rates are from harmonic transition-state theory with quantum modes and no thermal expansion, times Skodje and Truhlar's tunnelling factor for a parabolic barrier. A prefactor is one saddle's rate divided by exp(−barrier/kT), so it includes the zero-point energy, which the barrier leaves out. Every method's rate has r²SCAN's prefactor, in which any other mode within 15 cm⁻¹ of zero counts as 15. The modes are the whole cell's, at the lower cutoff. Structures and charges are r²SCAN's. A way that was still unjoined after a few rounds of NEBs was dropped, unless those put it under every joined hop, in which case more were run. In, Ga and Zn count as bonded to O, F or N within 2.65, 2.35 and 2.5 Å, and to Cl within 0.35 more. Two anions are bonded within 2.1 Å, or 2.3 with Cl. A metal's count of O leaves out an added O₂. Its bond to O is broken or made if it passes that length by 0.15 Å on both sides.", "film's_making": "The film is modelled by 8 cubic, periodic and stoichiometric cells of 180 atoms, with no surface and no hydrogen of their own. A learned potential cooled each from a melt, at 10 K/ps from 1,900 to 700 K, at no pressure. r²SCAN relaxed the cells to zero pressure, though a cube keeps a shear stress of about 1 GPa, and aged them: it put a vacancy (neutral, and +2) or a proton at each O, or a hydride beside each metal atom, relaxed, undid that and relaxed again, and kept any form that was over 0.04 eV lower with no O–O or metal–metal bond. A wider search can still find lower ones. A sputtered or ALD film isn't made so, and its structure may differ.", "known_errors": "At 14 sites of seven such defects in two compositions, r²SCAN's search was repeated with about twice the starts and paths. Two, of F and Cl in an O's place, found lower starts and hadn't ended. Of the others' 14 lowest barriers, eight stayed within 0.05 eV, and six fell, by 3 to 23%, so a lower hop is often missed. Converged again in cells four times as large, in r²SCAN at the lower cutoff, 13 barriers moved by 0.06 eV (root mean square; 4% of their mean), and one of them by about 20%. Another, which moves 26 atoms, didn't converge there. At the same structures, 94 r²SCAN barriers, none of them O₂'s, differed in VASP by 0.05 eV (root mean square; 4% of their mean), and the oxide ion's by 9%. Against the RPA at the same structures, 131 barriers of F, Cl, N₂ and the oxide ion differed by 8% in r²SCAN, 4% in HSE06, 5% in DD-PBE0 and 14% in HISS (root mean squares, over their mean of 1.3 eV). These defects' prefactors weren't tested, and nor was the harmonic approximation.", "lab_check": "We know of no measured barrier or rate that is surely this defect's, so these values are unchecked.", "cell": {"atoms": "Ga72 O108", "side_Å": 12.91, "film's_density_g/cm³": 5.26}, "site": "cell 6, site 126 (Ga3), an O that was chosen at random, apart from its cell's others", "charges": [{"charge": "+1", "start": {"it_is": "a fluoride ion", "its_anions": [{"atom": "F", "its_metals_(and_how_many_O_each_has)": "Ga at 1.84 Å (3 O), Ga at 1.98 Å (4 O)", "Bader_charge_e": -0.79}]}, "search": "18 relaxations at neighbouring places, 16 NEBs and 17 saddles, some of which may be the same", "hops": [{"hop": "F moves to another place", "its_move_Å": 3.2, "its_metals": {"kept": "none", "lost": "Ga2", "gained": "Ga2"}, "from_its_site_at_the_start_and_the_end_Å": [0.2, 3.1], "an_O_ends_within_1_Å_of_where_it_was": true, "saddles_on_the_way": 2, "film's_change": {"furthest_move": "F by 3.20 Å", "move_over_0.5_Å": "1 F and 4 O", "bonds_broken": "4 Ga–O", "bonds_made": "4 Ga–O"}, "saddle": {"its_unstable_mode_moves_most": "O", "its_anions": [{"atom": "F", "its_metals_(and_how_many_O_each_has)": "Ga at 1.95 Å (4 O), Ga at 2.33 Å (4 O)", "Bader_charge_e": -0.8}], "moving_O's_metals": "Ga at 1.78 Å (4 O), Ga at 1.79 Å (4 O)", "atoms_within_3.5_Å_of_the_moving_O_xyz": "O 0.00 0.00 0.00; Ga -0.01 -0.79 1.59; Ga 1.38 0.42 -1.07; O 0.68 -0.63 -2.46; Ga -0.38 -2.00 -1.81; O -1.90 -0.83 1.85; F 2.02 -1.79 -0.69; O 0.80 2.15 -1.59; O 0.70 0.52 2.72; Ga -2.80 -0.73 0.24; O -2.12 -1.68 -1.24; O -2.85 0.97 -0.47; O 0.52 -2.52 1.77; Ga -0.03 2.23 2.36; Ga -0.28 3.25 -0.46; O 3.23 0.56 -0.93", "imaginary_wavenumber_cm⁻¹": 59}, "end": {"it_is": "a fluoride ion", "its_anions": [{"atom": "F", "its_metals_(and_how_many_O_each_has)": "Ga at 1.89 Å (4 O), Ga at 2.01 Å (5 O)", "Bader_charge_e": -0.8}]}, "end_over_the_start_eV": {"r²SCAN": 1.3, "HSE06": 1.29, "DD-PBE0": 1.28, "HISS": 1.29, "HSE06, relaxed": 1.29}, "barrier_eV": {"r²SCAN": 1.66, "HSE06": 1.66, "DD-PBE0": 1.68, "HISS": 1.72, "HSE06, relaxed": 1.67}, "barrier's_range_across_methods": {"eV": 0.06, "percent_of_their_mean": 3}, "zero-point_change_eV": 0.03, "other_saddles_that_slow_it": [{"over_r²SCAN's_highest_eV": {"r²SCAN": -0.04, "HSE06": -0.07, "DD-PBE0": -0.09, "HISS": -0.1}, "imaginary_wavenumber_cm⁻¹": 28, "zero-point_change_eV": 0.04, "prefactor_THz": {"100 °C": 0.12, "250 °C": 0.14, "400 °C": 0.15}}], "rates": {"100 °C": {"prefactor_THz": 0.47, "log10_of_the_rate_per_second": {"r²SCAN": -11.0, "HSE06": -11.0, "DD-PBE0": -11.1, "HISS": -11.6, "HSE06, relaxed": -11.0}, "range_in_decades": 0.6}, "250 °C": {"prefactor_THz": 0.54, "log10_of_the_rate_per_second": {"r²SCAN": -4.6, "HSE06": -4.6, "DD-PBE0": -4.6, "HISS": -5.0, "HSE06, relaxed": -4.6}, "range_in_decades": 0.4}, "400 °C": {"prefactor_THz": 0.57, "log10_of_the_rate_per_second": {"r²SCAN": -1.1, "HSE06": -1.0, "DD-PBE0": -1.1, "HISS": -1.3, "HSE06, relaxed": -1.1}, "range_in_decades": 0.3}}, "notes": ["Its rates count the other saddle given too, while the barrier and the prefactor beside them are those of r²SCAN's highest alone. A height over it is from single points at both saddles, as the search left them, with spin tested only at a narrow gap. Relaxed HSE06 takes HSE06's."]}], "barriers_of_the_other_hops_that_were_found,_in_r²SCAN_at_the_lower_cutoff_eV": [2.92, 3.05, 3.13], "notes": ["r²SCAN's search also met a minimum 0.53 eV under the start, with the defect 2.8 Å away and 2 of the atoms moved by over 0.5 Å."]}], "note_on_the_runs": "A run of rough relaxations has up to four, with the time of all and the steps of the longest.", "run_times": ["rough r²SCAN relaxations of a search, in our DFT code, 5 runs (180 atoms): 591 to 1,299 s each on 4 vCPUs (AMD EPYC, Intel Xeon).", "rough r²SCAN bands, with their saddles and descents, in our DFT code, 16 runs (180 atoms): 618 to 9,163 s each on 4 vCPUs (AMD EPYC, Intel Xeon).", "r²SCAN saddle search and single point, in our DFT code (180 atoms): 503 s on 8 vCPUs (Intel Xeon).", "single points in HSE06, DD-PBE0, HISS, with the search for lower states, in our DFT code, 2 runs (180 atoms): 43 to 47 s each on one H100.", "HSE06 saddle search and single point, in our DFT code (180 atoms): 30 s on one H100.", "r²SCAN relaxation and single point, in our DFT code (180 atoms): 412 s on 8 vCPUs (Intel Xeon).", "HSE06 relaxation and single point, in our DFT code (180 atoms): 28 s on one H100.", "the whole cell's rough r²SCAN force constants, by finite differences, in our DFT code, 3 runs (180 atoms): 240 to 262 s each on one H100.", "single points in r²SCAN, HSE06, DD-PBE0, HISS, with the search for lower states, in our DFT code, 2 runs (180 atoms): 40 to 58 s each on one H100."]}